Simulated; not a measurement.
{"reaction": "TaI5 + HCl → TaClI4 + HI", "what": "Protolysis in the gas: the Cl of HCl takes the place of I on Ta, and that leaves with its H.", "about": "One reaction of two uncharged molecules in the gas. The first is a precursor for atomic layer or chemical vapour deposition, a fragment of one or the product of its earlier exchanges, and the other a co-reactant, etchant, by-product or radical that it may meet. Such reactions run where doses overlap, and are only analogues of those on a surface. The reaction was listed by rule, so the same pair may react faster in another way, and its molecules may never have been made. Each is taken as a monomer, though some, such as BH3 and many of Al's, dimerise. Formulas show which atoms are joined, and no multiple bonds.", "method": {"program": "PySCF 2.15.1, in Gaussian basis sets with density fitting. Elements beyond Kr have scalar-relativistic core potentials, and lighter ones no relativity.", "search": "The learned potential OrbMol-v2 searched each molecule's shapes, conformers and spins. It sought the path from random guesses with the bonds half made, and by drawing the free molecules together, and followed each saddle down on both sides. Isomers of one complex are taken to interconvert freely.", "structures": "The lowest few forms of each molecule and the lowest path's saddles were relaxed in ωB97X-D3(BJ), in def2-TZVP with def2-SVP on C and H. So were that path's intermediates, and the reactants' complex and the deepest one where the potential binds them by over 34 kJ/mol, in one whole spin. That functional also gave the harmonic vibrations (by finite differences), the dipoles, the Mayer bond orders and the Hirshfeld charges, whose free atoms are spherical, spin-restricted Hartree–Fock ones.", "energies": "Single points on those structures in def2-TZVPD, with no counterpoise correction. ωB97M-V is the main method, and each molecule has the spin that is lowest in it. Open shells are unrestricted, and so is a singlet saddle, pair's complex or molecule with a partly filled d shell, where ωB97X-D3(BJ) finds that lower. Those states were tested for stability only in that functional, from which the others start. The d⁰ molecules of Cr, Ru and Os were tested too, unless a doubt says otherwise, but are taken as open shells only where all four functionals prefer that by 8 kJ/mol or more, since exact exchange favours it. Other singlet molecules are restricted and untested. r²SCAN has no exact exchange, and usually puts barriers too low. Spin–orbit coupling is left out, but for the levels of free O, OH and halogen atoms, which are from separate first-order PBE0 runs in our DFT code.", "CCSD(T)": "On restricted Hartree–Fock orbitals with a frozen core, in def2-TZVPP, plus MP2's change on going to def2-QZVPP. It isn't extrapolated to a complete basis. Transition metals' outer s and p shells, and the d shells of Ga to Br and In to I, are correlated in these valence bases with no counterpoise correction, which overbinds their saddles and complexes (by up to 26 kJ/mol, or 39%, in a few tests in MP2).", "thermal_terms": "Ideal gases at 1 bar, of rigid rotors with unscaled harmonic vibrations, each in one conformer. The entropy of modes under about 100 cm⁻¹ is damped by Grimme's formula. All the methods share these terms.", "rates": "Transition-state theory from the free reactants over each saddle, with Eckart's tunnelling. That is in series with their meeting, as hard spheres 5 Å across, and with the products' parting, by detailed balance with such a meeting (or for a single product, with its falling apart at kT/h). They're forward rates, in the limit of high pressure, with any complex in a steady state. An error of 10 kJ/mol changes one eightfold at 300 °C. The shared entropies' error can be tenfold too, and isn't in the spread."}, "known_errors": ["Against measurements on small molecules, ωB97M-V missed three of our five marks. Its reaction enthalpies are off by 7 kJ/mol on average (8%) in 27 cases with no transition metal, which passed, and by 20 (24%) in 14 with one, which missed. Its 16 rates of abstraction are off threefold on average, which passed. Its 12 other rates are off twentyfold, and their changes between like cases by 106%, which missed. The worst are its only two of transition metals: Ti(NMe2)4 with NH3 is ten million times too slow, for no known reason, and Fe(CO)4 with H2, which changes spin, 20,000 times too fast. Its 20 activation energies are off by 7 kJ/mol (42%), which missed. In that order CCSD(T), which lacks that Ti case, is off by 6%, 16%, elevenfold, eightfold and 21%. Four more cases have no calculated rate. Nearly all the rates are of silanes and germanes, and none is of Mo, W, Ru, Rh or Ir, nor of an exchange between centres, a silylation, an addition to an oxo or a transfer of O.", "In 47 random cases with a rate, most of them small, a separate search from other random starts gave one over ten times higher in 1 (2%), by 300,000 times, and over ten times lower in 2.", "DFT refines only the potential's lowest saddle for a stage, unless that fails. "], "molecules": {"TaI5": {"spin": "singlet", "reacting_bonds": ["Ta–I 2.61 Å, order 1.26"], "charges_e": ["Ta +0.34"], "dipole_D": 0.01, "symmetry_number": 6}, "HCl": {"spin": "singlet", "reacting_bonds": ["H–Cl 1.28 Å, order 0.99"], "dipole_D": 1.26, "symmetry_number": 1}, "TaClI4": {"spin": "singlet", "reacting_bonds": ["Ta–Cl 2.31 Å, order 1.17"], "charges_e": ["Ta +0.38"], "dipole_D": 0.32, "symmetry_number": 3}, "HI": {"spin": "singlet", "reacting_bonds": ["H–I 1.61 Å, order 0.99"], "dipole_D": 0.51, "symmetry_number": 1}}, "reaction_enthalpy_at_298_K_kJ_mol": {"ωB97M-V": -20.8, "PW6B95-D3(BJ)": -10.9, "PBE0-D3(BJ)": -11.7, "r²SCAN-D4": -20.4, "CCSD(T)": -8.8, "range": "12.0 kJ/mol, 83% of their mean size", "signs": "agree"}, "of_which_zero_point_kJ_mol": -1.9, "reaction_entropy_at_298_K_J_mol_K": 11.0, "ωB97M-V_reaction_free_energy_at_1_bar_kJ_mol": {"100 °C": -25.3, "200 °C": -26.8, "300 °C": -28.5, "400 °C": -30.2}, "paths": [{"whole_spin": "singlet", "tries": 192, "path": "The lowest found. A lower one may exist.", "stages": [{"saddle_between": "the reactants' complex and the products' complex, by descents in DFT", "imaginary_mode_cm-1": "644i", "enthalpy_over_the_free_reactants_at_298_K_kJ_mol": {"ωB97M-V": 17.8, "PW6B95-D3(BJ)": 9.5, "PBE0-D3(BJ)": 5.2, "r²SCAN-D4": 4.7, "CCSD(T)": 14.5, "range": "13.1 kJ/mol, 127% of their mean size", "signs": "agree"}, "of_which_zero_point_kJ_mol": -4.8, "entropy_at_298_K_J_mol_K": -143.2, "parting": ["Ta–I 2.93 Å, order 0.63", "H–Cl 1.63 Å, order 0.35"], "forming": ["Ta–Cl 2.54 Å, order 0.68", "H–I 1.82 Å, order 0.55"], "charge_on_the_first_reactants_atoms_e": 0.03, "structure_Å": "Ta 0.00 0.00 0.00; I 2.38 1.16 -0.02; I -0.13 -0.14 -2.59; I -2.56 -0.61 0.32; I -0.99 2.76 -0.11; I 0.88 -2.34 0.67; Cl -0.12 0.78 2.42; H -0.63 2.05 1.53"}]}], "rates": {"°C": [100, 200, 300, 400], "log10_rate_constant_cm3_per_molecule_and_s": {"ωB97M-V": [-16.3, -15.6, -15.1, -14.8], "PW6B95-D3(BJ)": [-15.1, -14.7, -14.4, -14.1], "PBE0-D3(BJ)": [-14.5, -14.2, -14.0, -13.8], "r²SCAN-D4": [-14.4, -14.2, -13.9, -13.8], "CCSD(T)": [-15.8, -15.2, -14.8, -14.5], "range": [1.9, 1.4, 1.2, 1.0]}, "ωB97M-V_log10_chance_per_collision": [-6.8, -6.2, -5.8, -5.5], "ωB97M-V_limited_at_300_°C_by": "a saddle", "ωB97M-V_tunnelling_factor_at_the_highest_saddle": [1.3, 1.2, 1.1, 1.1]}, "run_times": ["search over shapes, conformers and spins, with the learned potential OrbMol-v2, 4 runs (2 to 6 atoms): 7 to 23 s each on 4 vCPUs (AMD EPYC, Intel Xeon).", "ωB97X-D3(BJ) relaxations and vibrations, and single points in four functionals, in PySCF, 2 runs (6 atoms): 1,069 to 1,245 s each on 8 vCPUs (AMD EPYC).", "ωB97X-D3(BJ) relaxations and vibrations, and single points in four functionals, in PySCF, 2 runs (2 atoms): 8 to 11 s each on 4 vCPUs (AMD EPYC).", "search for a reaction's path, with the learned potential OrbMol-v2, 2 runs (8 atoms): 141 to 216 s each on 16 vCPUs (AMD EPYC).", "ωB97X-D3(BJ) saddle search and vibrations, and single points in four functionals, in PySCF (8 atoms): 2,946 s on 16 vCPUs (AMD EPYC).", "CCSD(T) in a triple-zeta basis, and MP2 in that and a quadruple-zeta one, in PySCF, 2 runs (6 to 8 atoms): 3,998 to 5,416 s each on 32 vCPUs (AMD EPYC).", "CCSD(T) in a triple-zeta basis, and MP2 in that and a quadruple-zeta one, in PySCF, 2 runs (2 atoms): 4 to 5 s each on 4 vCPUs (AMD EPYC).", "CCSD(T) in a triple-zeta basis, and MP2 in that and a quadruple-zeta one, in PySCF (6 atoms): 3,257 s on 16 vCPUs (AMD EPYC)."]}